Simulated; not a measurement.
{"formula": "Ag3O2(CO3)2", "space_group": "P2_1/c", "property": "infrared spectrum", "method": {"name": "PBEsol+U (U = 5 eV on Ag), from the harmonic vibrations at Γ and the Born charges", "program": "dft", "known_error": "In our tests of r²SCAN on 200 measured infrared and Raman lines of 41 crystals, half of the frequencies were within 1.6% and nine in ten within 7%, soft ones worst, but no intensity was compared with a measurement; none of those tests was on a magnet or was in PBEsol+U."}, "notes": ["By symmetry, the optical modes are 18Ag + 18Bg, seen in Raman spectra alone; and 20Au + 19Bu, seen in infrared spectra alone.", "Only a few kinds of bond are examined in naming a mode's motion, so it may also stretch others.", "The lines are at their harmonic, transverse frequencies. Stability away from Γ wasn't calculated. Intensities are areas, averaged over directions and for a mole of the formula as it's written. A relative one has the largest as 100, and is null where symmetry forbids the line. Brackets give the direction of the field that is absorbed. Only the main shares of the kinetic energy are given.", "The remaining notes are on the crystal's structure and ground state.", "r²SCAN can choose the wrong magnetic order, or give one to a crystal that really has none."], "caution": "Some of these results are doubtful; see the notes after them.", "structure": {"cell": {"a": 5.149, "b": 5.999, "c": 11.204, "beta": 91.95}, "sites": [["Ag", "2a", 0, 0, 0], ["Ag", "4e", 0.2441, 0.0081, 0.5908], ["C", "4e", 0.3274, 0.6842, 0.3202], ["O", "4e", 0.0711, 0.1845, 0.4553], ["O", "4e", 0.1099, 0.5799, 0.3321], ["O", "4e", 0.4155, 0.7062, 0.2161], ["O", "4e", 0.4494, 0.7378, 0.9124]], "relaxed_in": "r²SCAN", "starting_structure": "a guess, made by putting other elements into another crystal's structure, and relaxing or resizing it with learned potentials"}, "values": {"infrared_active_lines": 39, "strongest_line_cm-1": null}, "ground_state": {"method": "r²SCAN", "program": "dft", "energy_above_hull_meV_per_atom": 55, "magnetic_order": "antiferromagnetic"}, "notes_on_the_results": {"notes": ["In PBEsol+U (U = 5 eV on Ag), a Born tensor on C differs from its transpose by over 8 e, as in very few of our runs. So the electrons may be near an instability, and these values far off.", "In r²SCAN the gap is under 0.3 eV, so the crystal was relaxed again in PBEsol+U, with a U of 5 eV on Ag. These results are for that crystal, and the structure that is given is the one from which it began. The new cell is 1.9% larger, and its gap on the k-mesh is 0.25 eV. In PBEsol+U the gap is only 0.23 eV, under the 0.3 eV that we ask of an infrared spectrum. So the spectrum's numbers are only as calculated, and none but the number of lines counts as a value.", "The Born charges, as means over directions and each element's atoms, are 1.92 for Ag, 3.36 for C and −1.56 for O. A line's dipole needn't follow from the mean Born charges, since their principal values run from 0.90 to 3.68 for Ag, from 0.52 to 6.91 for C and from −5.87 to 2.80 for O.", "The polar mode at 43 cm⁻¹ is so soft that it would need more k-points than we allow.", "The remaining notes are on the crystal's structure and ground state.", "In r²SCAN, a gap as narrow as this crystal's is often half the real one, or less."]}, "run_times": {"this_property": ["PBEsol+U single point, 3 runs (52 atoms, spin-polarised): from 6 s (16 k-points) to 49 s (60 k-points) on 16 vCPUs, summing to 86 s.", "PBEsol+U relaxation (52 atoms, 32 k-points, spin-polarised, 8 steps): 49 s on 16 vCPUs (Intel Xeon).", "PBEsol+U single point with band energies, 3 runs (52 atoms, 60 k-points, spin-polarised): from 46 s (bands at 15 k-points) to 4.4 min (bands at 86 k-points) on 16 vCPUs (Intel Xeon), summing to 7.8 min.", "PBEsol+U DFPT Γ-point phonons, permittivity and Born charges with their ground state (52 atoms, 60 k-points, spin-polarised): 9.0 h on 32 vCPUs (Intel Xeon).", "Together these used 289 vCPU-hours."]}}